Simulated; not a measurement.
{"material": "P-3m1 SrMg₂As₂(0001) on P4₁2₁2 TeO₂(110)", "family": "junctions of semiconductors and insulators", "design": {"substrate": "TeO2", "film": "SrMg2As2", "fit": 1}, "method": "One abrupt interface between two stoichiometric slabs in vacuum, at 0 K, with the film strained to the substrate. Indices are on the axes of each space group's standard setting. Each crystal was relaxed beforehand in r²SCAN+rVV10 in VASP. The learned potential PET-MAD ranked its faces and endings, and with D3 chose the arrangement, and but for magnetic metals and some other magnets set the film's thinning and inner displacements and each slab's far face, which DFT holds as they are. r²SCAN+rVV10 in our DFT code (PAW, 480 eV, dipole correction) relaxed up to 6 Å on each side of the interface, and the same atoms of each slab alone, for up to three pairs of endings. The values are those of the pair with the highest work of separation less the cost of its two cuts, which is the potential's less what the bare slabs gain in DFT. Band edges are those of the unstrained bulk crystals in HSE06, plus any spin–orbit shift from r²SCAN in VASP, lined up by the atoms' potentials in each slab's middle, and followed to the interface along any field there.", "check_against_measurements": {"summary": "The valence offsets were compared with published measurements on 103 pairs, whatever face was measured, and the conduction offsets on 40, many of them derived from measured gaps. They were 0.91 and 0.93 eV off (root mean square). Half of the valence offsets were within 0.38 eV, but 19 missed by over 1 eV, and the worst by 3.9 eV. Sorted afterwards, those with a face that is said to be made neutral by a partly filled plane, or with a warning of a field, did no better than predicting no change, and those with a gap of over 6 eV were about 1.2 eV off. The work and the dipole are unchecked. About a fifth of the library was added after this comparison: most of its magnets, ordered alloys and semimetals, every crystal of over 24 atoms, and those with Pr, Nd or a noble gas.", "properties": {"valence offset": {"bar": "missed, with a mean error in a change of 0.92 eV, against a bar of 0.35 and 1.76 for predicting no change", "least_change_taken_as_resolved": "0.95 eV"}, "conduction offset": {"bar": "missed, with a mean error in a change of 0.70 eV, against a bar of 0.35 and 1.42 for predicting no change", "least_change_taken_as_resolved": "0.95 eV"}}}, "warnings": ["Nothing tests how far the two crystals would react in time, or whether this interface could be grown. Other faces, endings or oxygen contents can give very different values."], "caution": "Some of these results are doubtful; see the notes after them.", "substrate": {"formula": "TeO2", "space_group": "P4_12_12", "lattice_lengths_A": [4.776, 4.776, 7.6], "face": "(110)", "cells_in_the_ending": 1, "outer_planes_before_relaxing": "Te₂, O₂ at 0.4 Å, O₂ at 1.3 Å, O₂ at 2.0 Å (the cut goes through a plane of Te₄, and leaves it partly filled, with Te₂)", "on_the_relaxed_bare_face": "each element's outermost atom lies at a depth of 0.0 Å for O and 0.4 Å for Te", "hse06_gap_eV": 4.13, "r2scan_rvv10_gap_without_spin_orbit_coupling_eV": 3.46, "spin_orbit_coupling_included": true, "bare_ionisation_energy_eV": 6.09, "bare_electron_affinity_eV": 1.97}, "film": {"formula": "SrMg2As2", "space_group": "P-3m1", "lattice_lengths_A": [4.402, 4.402, 7.389], "face": "(0001)", "cells_in_the_ending": 1, "outer_planes_before_relaxing": "Mg, As at 0.8 Å, Sr at 2.7 Å", "on_the_relaxed_bare_face": "each element's outermost atom lies at a depth of 0.0 Å for Mg, 0.6 Å for As and 2.6 Å for Sr", "note": "The lattice lengths are the unstrained crystal's, and the bare levels the strained film's.", "hse06_gap_eV": 1.86, "r2scan_rvv10_gap_without_spin_orbit_coupling_eV": 1.7, "spin_orbit_coupling_included": true, "bare_ionisation_energy_eV": 4.26, "bare_electron_affinity_eV": 2.4}, "fit": "6 cells of SrMg₂As₂(0001) on 2 of TeO₂(110), with [1-100] along [001], in 102.7 Å² and 234 atoms; the film is strained by +2.3% and −0.3% in the plane and −0.4% along its normal", "values": {"valence_offset_eV": 1.86, "conduction_offset_eV": -0.41, "work_of_separation_J_per_m2": 0.9, "shortest_distance_across_A": 1.93, "interface_dipole_eV": 0.02, "alignment": "straddling (type I), with the lower conduction edge in SrMg₂As₂ and the higher valence edge in SrMg₂As₂"}, "standard_errors": {}, "definitions": {"valence_offset_eV": "The film's valence edge less the substrate's.", "conduction_offset_eV": "The film's conduction edge less the substrate's.", "work_of_separation_J_per_m2": "The energy to part the interface into two relaxed slabs, with the film still strained.", "shortest_distance_across_A": "The shortest distance between an atom of the substrate and one of the film.", "interface_dipole_eV": "How far joining raises the film's levels against the substrate's, from where a common vacuum level puts them."}, "search": ["the learned potential PET-MAD, with D3's dispersion, relaxed 32 placings of 2 pairs of endings, and has a work of separation of 0.92 J/m² for this one", "TeO₂ ends, before relaxing and in one cell of its face, in Te₂, O₂ at 0.4 Å, O₂ at 1.3 Å, O₂ at 2.0 Å (the cut goes through a plane of Te₄, and leaves it partly filled, with Te₂)", "SrMg₂As₂ ends, before relaxing and in one cell of its face, in Mg, As at 0.8 Å, Sr at 2.7 Å"], "other_endings": ["in the same DFT with TeO₂ ending in O, Te₂ at 0.5 Å, O at 0.8 Å, O₂ at 1.7 Å (the cut goes through a plane of TeO₂, and leaves it partly filled, with O), which ranks 0.16 J/m² behind: valence offset +2.19 eV, conduction offset −0.08 eV, dipole −0.07 eV and work of separation 0.81 J/m², with a bare ionisation energy of 6.52 eV for TeO₂ and Mg–O nearest across (its joined cell's furthest atom, of O, moved 2.31 Å; less sure, for a rearranged joined cell and the start of a reaction or of mixing)"], "bonding": "shortest distance across 1.93 Å (Mg–O, the film's atom first); contacts within 1.17 times their covalent radii and 0.7 Å of both atoms' shortest: Mg–O 5.8 per nm² at 1.93–1.99 Å, As–Te 1.9 per nm² at 2.64–2.81 Å", "structure": {"cell_A": [[0.0, 7.6, 0.0], [-13.508, 0.0, 0.0], [0.0, 0.0, 56.0]], "symbols": "Te Te O O O O O O O O Te Te Te Te O O O O O O O O Te Te Te Te O O O O O O O O Te Te Te Te O O O O O O O O Te Te Te Te O O O O O O O O Te Te Te Te O O O O O O O O Te Te Te Te O O O O O O O O Te Te Te Te O O O O O O O O Te Te Te Te O O O O O O O O Te Te Te Te O O O O O O O O Te Te Te Te O O O O O O O O Te Te Te Te O O O O O O O O Te Te Mg As Sr As Mg Mg As Sr As Mg Mg As Sr As Mg Mg As Sr As Mg Mg As Sr As Mg Mg As Sr As Mg Mg As Sr As Mg Mg As Sr As Mg Mg As Sr As Mg Mg As Sr As Mg Mg As Sr As Mg Mg As Sr As Mg Mg As Sr As Mg Mg As Sr As Mg Mg As Sr As Mg Mg As Sr As Mg Mg As Sr As Mg Mg As Sr As Mg", "substrate_atoms": 144, "positions_from_the_learned_potential_A": [[-3.47, 1.98, 7.15], [-6.68, 0.45, 7.14], [-4.54, 0.45, 7.41], [-1.95, 1.0, 6.68], [-6.63, 1.95, 8.25], [-0.34, 6.65, 8.28], [-3.84, 5.32, 9.02], [-3.02, 2.4, 8.96], [-5.42, 3.46, 10.11], [-1.32, 4.39, 9.77], [-3.39, 4.0, 10.18], [-6.64, 2.04, 10.38], [-0.14, 5.78, 10.28], [-3.39, 7.57, 10.47], [-1.4, 7.1, 10.83], [-5.48, 0.55, 10.55], [-3.05, 1.39, 11.7], [-3.89, 6.18, 11.68], [-0.4, 5.15, 12.32], [-6.33, 2.32, 12.46], [-2.04, 3.31, 13.32], [-4.71, 4.29, 13.32], [-6.75, 3.8, 13.57], [-3.22, 1.9, 13.73], [-3.53, 5.7, 13.73], [-6.75, 0.0, 13.88], [-4.71, 7.11, 14.14], [-2.04, 0.49, 14.14], [-6.35, 1.41, 15.06], [-0.41, 6.19, 15.06], [-3.78, 5.21, 15.77], [-2.97, 2.39, 15.77], [-5.42, 3.31, 16.7], [-1.34, 4.29, 16.7], [-3.38, 3.8, 16.95], [-6.6, 1.9, 17.11], [-0.15, 5.7, 17.11], [-3.38, 0.0, 17.26], [-1.34, 7.11, 17.51], [-5.42, 0.49, 17.51], [-2.97, 1.41, 18.44], [-3.78, 6.19, 18.44], [-0.41, 5.21, 19.15], [-6.35, 2.39, 19.15], [-2.04, 3.31, 20.08], [-4.71, 4.29, 20.08], [-6.75, 3.8, 20.33], [-3.22, 1.9, 20.48], [-3.53, 5.7, 20.48], [-6.75, 0.0, 20.64], [-4.71, 7.11, 20.89], [-2.04, 0.49, 20.89], [-6.32, 1.44, 21.79], [-0.43, 6.18, 21.79], [-3.82, 5.11, 22.55], [-2.96, 2.34, 22.53], [-5.35, 3.22, 23.79], [-1.26, 4.23, 23.31], [-3.33, 3.73, 23.76], [-6.6, 1.75, 23.94], [-0.06, 5.61, 23.84], [-3.28, 0.06, 23.99], [-1.24, 6.98, 24.38], [-5.35, 0.35, 24.16], [-2.93, 1.46, 25.14], [-3.72, 6.3, 25.33], [-13.5, 4.46, 25.62], [-6.61, 1.98, 26.01], [-2.22, 5.79, 27.61], [-5.15, 5.84, 27.59], [-6.6, 3.64, 26.96], [-3.66, 6.91, 27.22], [-10.22, 1.98, 7.15], [-13.44, 0.45, 7.14], [-11.29, 0.45, 7.41], [-8.71, 1.0, 6.68], [-13.38, 1.95, 8.25], [-7.1, 6.65, 8.28], [-10.6, 5.32, 9.02], [-9.78, 2.4, 8.96], [-12.18, 3.46, 10.11], [-8.07, 4.39, 9.77], [-10.14, 4.0, 10.18], [-13.39, 2.04, 10.38], [-6.89, 5.78, 10.28], [-10.15, 7.57, 10.47], [-8.15, 7.1, 10.83], [-12.24, 0.55, 10.55], [-9.8, 1.39, 11.7], [-10.64, 6.18, 11.68], [-7.15, 5.15, 12.32], [-13.08, 2.32, 12.46], [-8.8, 3.31, 13.32], [-11.47, 4.29, 13.32], [-13.51, 3.8, 13.57], [-9.98, 1.9, 13.73], [-10.29, 5.7, 13.73], [0.0, 0.0, 13.88], [-11.47, 7.11, 14.14], [-8.8, 0.49, 14.14], [-13.1, 1.41, 15.06], [-7.16, 6.19, 15.06], [-10.54, 5.21, 15.77], [-9.72, 2.39, 15.77], [-12.17, 3.31, 16.7], [-8.09, 4.29, 16.7], [-10.13, 3.8, 16.95], [-13.35, 1.9, 17.11], [-6.91, 5.7, 17.11], [-10.13, 0.0, 17.26], [-8.09, 7.11, 17.51], [-12.17, 0.49, 17.51], [-9.72, 1.41, 18.44], [-10.54, 6.19, 18.44], [-7.16, 5.21, 19.15], [-13.1, 2.39, 19.15], [-8.8, 3.31, 20.08], [-11.47, 4.29, 20.08], [0.0, 3.8, 20.33], [-9.98, 1.9, 20.48], [-10.29, 5.7, 20.48], [0.0, 0.0, 20.64], [-11.47, 7.11, 20.89], [-8.8, 0.49, 20.89], [-13.15, 1.42, 21.91], [-7.13, 6.19, 21.84], [-10.54, 5.18, 22.49], [-9.74, 2.38, 22.48], [-12.13, 3.31, 23.48], [-8.06, 4.26, 23.22], [-10.01, 3.79, 23.72], [-13.33, 1.91, 23.83], [-6.9, 5.63, 23.89], [-10.03, 0.18, 24.18], [-7.99, 7.12, 24.32], [-12.14, 0.59, 24.4], [-9.62, 1.75, 25.07], [-10.42, 6.59, 25.61], [-7.46, 4.82, 25.72], [-12.67, 2.65, 27.53], [-8.28, 3.39, 27.84], [-11.24, 5.15, 27.57], [-13.13, 4.45, 27.46], [-11.59, 7.18, 27.34], [-8.16, 7.02, 49.32], [-5.9, 5.77, 48.75], [-5.9, 0.69, 46.75], [-8.15, 7.03, 44.85], [-5.9, 5.78, 44.05], [-8.15, 7.02, 42.15], [-5.9, 5.77, 41.35], [-5.9, 0.7, 39.42], [-8.15, 7.03, 37.49], [-5.9, 5.78, 36.69], [-8.15, 7.02, 34.8], [-5.91, 5.78, 34.04], [-6.02, 0.71, 32.04], [-8.16, 6.91, 30.0], [-5.83, 5.85, 29.42], [-12.66, 7.02, 49.32], [-10.41, 5.77, 48.75], [-10.4, 0.69, 46.75], [-12.65, 7.03, 44.85], [-10.4, 5.78, 44.05], [-12.65, 7.02, 42.15], [-10.4, 5.77, 41.35], [-10.4, 0.7, 39.42], [-12.65, 7.03, 37.49], [-10.4, 5.78, 36.69], [-12.65, 7.02, 34.8], [-10.4, 5.77, 34.03], [-10.38, 0.54, 31.93], [-12.75, 7.06, 29.97], [-9.52, 4.81, 28.6], [-10.41, 3.22, 49.32], [-8.16, 1.97, 48.75], [-8.15, 4.49, 46.75], [-10.4, 3.23, 44.85], [-8.15, 1.98, 44.05], [-10.4, 3.22, 42.15], [-8.15, 1.97, 41.35], [-8.15, 4.5, 39.42], [-10.4, 3.23, 37.49], [-8.15, 1.98, 36.69], [-10.4, 3.22, 34.8], [-8.16, 1.96, 34.03], [-8.17, 4.49, 32.02], [-10.41, 3.12, 30.42], [-8.34, 1.91, 29.21], [-3.65, 7.02, 49.32], [-1.4, 5.77, 48.75], [-1.4, 0.69, 46.75], [-3.65, 7.03, 44.85], [-1.4, 5.78, 44.05], [-3.65, 7.02, 42.15], [-1.4, 5.77, 41.35], [-1.4, 0.7, 39.42], [-3.65, 7.03, 37.49], [-1.4, 5.78, 36.69], [-3.65, 7.02, 34.8], [-1.38, 5.78, 34.03], [-1.36, 0.74, 32.09], [-3.68, 7.17, 30.4], [-1.61, 5.85, 29.45], [-1.4, 3.22, 49.32], [-12.66, 1.97, 48.75], [-12.65, 4.49, 46.75], [-1.4, 3.23, 44.85], [-12.65, 1.98, 44.05], [-1.4, 3.22, 42.15], [-12.65, 1.97, 41.35], [-12.65, 4.5, 39.42], [-1.4, 3.23, 37.49], [-12.65, 1.98, 36.69], [-1.4, 3.22, 34.8], [-12.65, 1.97, 34.02], [-12.6, 4.54, 32.01], [-1.4, 3.33, 30.33], [-12.67, 2.04, 29.4], [-5.9, 3.22, 49.32], [-3.65, 1.97, 48.75], [-3.65, 4.49, 46.75], [-5.9, 3.23, 44.85], [-3.65, 1.98, 44.05], [-5.9, 3.22, 42.15], [-3.65, 1.97, 41.35], [-3.65, 4.5, 39.42], [-5.9, 3.23, 37.49], [-3.65, 1.98, 36.69], [-5.9, 3.22, 34.8], [-3.65, 1.98, 34.03], [-3.68, 4.56, 32.15], [-5.9, 3.25, 30.25], [-3.63, 2.11, 29.72]], "relaxed_positions_A": [[-3.47, 1.98, 7.15], [-6.68, 0.45, 7.14], [-4.54, 0.45, 7.41], [-1.95, 1.0, 6.68], [-6.63, 1.95, 8.25], [-0.34, 6.65, 8.28], [-3.84, 5.32, 9.02], [-3.02, 2.4, 8.96], [-5.42, 3.46, 10.11], [-1.32, 4.39, 9.77], [-3.39, 4.0, 10.18], [-6.64, 2.04, 10.38], [-0.14, 5.78, 10.28], [-3.39, 7.57, 10.47], [-1.4, 7.1, 10.83], [-5.48, 0.55, 10.55], [-3.05, 1.39, 11.7], [-3.89, 6.18, 11.68], [-0.4, 5.15, 12.32], [-6.33, 2.32, 12.46], [-2.04, 3.31, 13.32], [-4.71, 4.29, 13.32], [-6.75, 3.8, 13.57], [-3.22, 1.9, 13.73], [-3.53, 5.7, 13.73], [-6.75, 0.0, 13.88], [-4.71, 7.11, 14.14], [-2.04, 0.49, 14.14], [-6.35, 1.41, 15.06], [-0.41, 6.19, 15.06], [-3.78, 5.21, 15.77], [-2.97, 2.39, 15.77], [-5.42, 3.31, 16.7], [-1.34, 4.29, 16.7], [-3.38, 3.8, 16.95], [-6.6, 1.9, 17.11], [-0.15, 5.7, 17.11], [-3.38, 0.0, 17.26], [-1.34, 7.11, 17.51], [-5.42, 0.49, 17.51], [-2.97, 1.41, 18.44], [-3.78, 6.19, 18.44], [-0.41, 5.21, 19.15], [-6.35, 2.39, 19.15], [-2.04, 3.31, 20.08], [-4.71, 4.29, 20.08], [-6.75, 3.8, 20.33], [-3.22, 1.9, 20.48], [-3.53, 5.7, 20.48], [-6.75, 0.0, 20.64], [-4.71, 7.11, 20.89], [-2.04, 0.49, 20.89], [-6.32, 1.46, 21.76], [-0.48, 6.12, 21.69], [-3.78, 5.15, 22.56], [-2.92, 2.38, 22.53], [-5.37, 3.24, 23.66], [-1.26, 4.3, 23.55], [-3.35, 3.76, 23.76], [-6.58, 1.77, 23.85], [-0.03, 5.7, 23.73], [-3.27, 0.11, 23.9], [-1.18, 7.13, 24.21], [-5.34, 0.37, 24.09], [-2.94, 1.44, 25.13], [-3.66, 6.35, 25.26], [-13.16, 5.1, 25.67], [-6.46, 1.99, 25.95], [-2.31, 6.2, 27.61], [-5.18, 5.89, 27.5], [-6.7, 3.6, 26.89], [-3.83, 7.11, 27.05], [-10.22, 1.98, 7.15], [-13.44, 0.45, 7.14], [-11.29, 0.45, 7.41], [-8.71, 1.0, 6.68], [-13.38, 1.95, 8.25], [-7.1, 6.65, 8.28], [-10.6, 5.32, 9.02], [-9.78, 2.4, 8.96], [-12.18, 3.46, 10.11], [-8.07, 4.39, 9.77], [-10.14, 4.0, 10.18], [-13.39, 2.04, 10.38], [-6.89, 5.78, 10.28], [-10.15, 7.57, 10.47], [-8.15, 7.1, 10.83], [-12.24, 0.55, 10.55], [-9.8, 1.39, 11.7], [-10.64, 6.18, 11.68], [-7.15, 5.15, 12.32], [-13.08, 2.32, 12.46], [-8.8, 3.31, 13.32], [-11.47, 4.29, 13.32], [-13.51, 3.8, 13.57], [-9.98, 1.9, 13.73], [-10.29, 5.7, 13.73], [0.0, 0.0, 13.88], [-11.47, 7.11, 14.14], [-8.8, 0.49, 14.14], [-13.1, 1.41, 15.06], [-7.16, 6.19, 15.06], [-10.54, 5.21, 15.77], [-9.72, 2.39, 15.77], [-12.17, 3.31, 16.7], [-8.09, 4.29, 16.7], [-10.13, 3.8, 16.95], [-13.35, 1.9, 17.11], [-6.91, 5.7, 17.11], [-10.13, 0.0, 17.26], [-8.09, 7.11, 17.51], [-12.17, 0.49, 17.51], [-9.72, 1.41, 18.44], [-10.54, 6.19, 18.44], [-7.16, 5.21, 19.15], [-13.1, 2.39, 19.15], [-8.8, 3.31, 20.08], [-11.47, 4.29, 20.08], [0.0, 3.8, 20.33], [-9.98, 1.9, 20.48], [-10.29, 5.7, 20.48], [0.0, 0.0, 20.64], [-11.47, 7.11, 20.89], [-8.8, 0.49, 20.89], [-13.11, 1.26, 22.05], [-7.12, 6.23, 21.87], [-10.58, 5.16, 22.46], [-9.78, 2.35, 22.5], [-12.14, 3.23, 23.6], [-8.09, 4.27, 23.19], [-10.05, 3.79, 23.69], [-13.32, 1.83, 23.95], [-6.94, 5.64, 23.86], [-10.01, 0.2, 24.66], [-8.0, 7.12, 24.36], [-12.15, 0.65, 24.79], [-9.5, 1.91, 25.08], [-9.97, 7.1, 26.4], [-7.57, 4.75, 25.7], [-12.76, 3.1, 27.58], [-8.35, 3.19, 27.76], [-11.36, 5.51, 27.79], [-13.22, 4.89, 27.51], [-10.85, 7.52, 28.35], [-8.41, 7.12, 49.48], [-6.16, 5.87, 48.91], [-6.16, 0.8, 46.91], [-8.41, 7.13, 45.01], [-6.16, 5.88, 44.21], [-8.41, 7.13, 42.31], [-6.16, 5.87, 41.51], [-6.16, 0.8, 39.58], [-8.41, 7.13, 37.65], [-6.16, 5.88, 36.85], [-8.41, 7.13, 34.95], [-6.19, 5.89, 34.14], [-6.13, 0.88, 32.33], [-8.69, 6.9, 29.72], [-5.83, 5.81, 29.31], [-12.92, 7.12, 49.48], [-10.66, 5.87, 48.91], [-10.66, 0.8, 46.91], [-12.91, 7.13, 45.01], [-10.66, 5.88, 44.21], [-12.91, 7.13, 42.31], [-10.66, 5.87, 41.51], [-10.66, 0.8, 39.58], [-12.91, 7.13, 37.65], [-10.66, 5.88, 36.85], [-12.91, 7.13, 34.95], [-10.66, 5.86, 34.14], [-10.71, 0.71, 32.21], [-12.98, 7.26, 30.17], [-9.82, 4.39, 28.27], [-10.66, 3.32, 49.48], [-8.41, 2.07, 48.91], [-8.41, 4.6, 46.91], [-10.66, 3.33, 45.01], [-8.41, 2.08, 44.21], [-10.66, 3.33, 42.31], [-8.41, 2.07, 41.51], [-8.41, 4.6, 39.58], [-10.66, 3.33, 37.65], [-8.41, 2.08, 36.85], [-10.66, 3.33, 34.95], [-8.42, 2.07, 34.15], [-8.48, 4.54, 32.14], [-10.61, 3.05, 30.33], [-8.31, 2.04, 29.39], [-3.91, 7.12, 49.48], [-1.66, 5.87, 48.91], [-1.65, 0.8, 46.91], [-3.91, 7.13, 45.01], [-1.65, 5.88, 44.21], [-3.91, 7.13, 42.31], [-1.65, 5.87, 41.51], [-1.65, 0.8, 39.58], [-3.91, 7.13, 37.65], [-1.65, 5.88, 36.85], [-3.91, 7.13, 34.95], [-1.64, 5.89, 34.15], [-1.62, 0.89, 32.24], [-3.98, 7.29, 30.49], [-1.89, 5.99, 29.48], [-1.66, 3.32, 49.48], [-12.92, 2.07, 48.91], [-12.91, 4.6, 46.91], [-1.65, 3.33, 45.01], [-12.91, 2.08, 44.21], [-1.65, 3.33, 42.31], [-12.91, 2.07, 41.51], [-12.91, 4.6, 39.58], [-1.65, 3.33, 37.65], [-12.91, 2.08, 36.85], [-1.65, 3.33, 34.95], [-12.9, 2.08, 34.15], [-12.87, 4.61, 32.13], [-1.69, 3.46, 30.35], [-13.04, 2.23, 29.33], [-6.16, 3.32, 49.48], [-3.91, 2.07, 48.91], [-3.91, 4.6, 46.91], [-6.16, 3.33, 45.01], [-3.91, 2.08, 44.21], [-6.16, 3.33, 42.31], [-3.91, 2.07, 41.51], [-3.91, 4.6, 39.58], [-6.16, 3.33, 37.65], [-3.91, 2.08, 36.85], [-6.16, 3.33, 34.95], [-3.9, 2.09, 34.18], [-3.9, 4.68, 32.29], [-6.14, 3.36, 30.38], [-3.88, 2.2, 29.75]], "largest_force_eV_per_A": 0.159}, "notes_on_the_results": {"warnings": ["TeO₂'s bare levels, and so the dipole, are those of its partly filled plane, and may be far from a real surface's. So may the line-up, where the crystals hardly bond.", "The joined cell has rearranged, moving an atom of O in TeO₂ by 3.0 Å and an atom of Mg in SrMg₂As₂ by 2.1 Å, and another search could end elsewhere.", "The crystals have begun to react or mix, and the values include that. These atoms have lost at least half of their shortest bonds to their own crystal, and are bonded to the other: 2 O of TeO₂ (from Te to Mg)."]}, "run_times": ["structure search with the learned potential PET-MAD and D3 (234 atoms): 703 s on 16 vCPUs (Intel Xeon).", "r²SCAN+rVV10 potentials and edges of a bulk crystal in our DFT code, 2 runs (5 to 12 atoms): 5 s each on 16 vCPUs (AMD EPYC).", "HSE06 band edges of a bulk crystal in our DFT code, 2 runs (5 to 12 atoms): 10 to 12 s each on 16 vCPUs (AMD EPYC).", "r²SCAN+rVV10 relaxation of a slab in our DFT code, 7 runs (90 to 234 atoms): 58 to 3,785 s each on 16 vCPUs (Intel Xeon).", "r²SCAN+rVV10 single point of a slab in our DFT code, 5 runs (90 to 234 atoms): 103 to 559 s each on 16 vCPUs (Intel Xeon)."]}